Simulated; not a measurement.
{"material": "Pm-3m PrCd(100) on P4₂/nmc HfO₂(001)", "family": "metals on semiconductors and insulators", "design": {"substrate": "HfO2 P4_2/nmc", "film": "PrCd", "fit": 1}, "method": "One abrupt interface between two stoichiometric slabs in vacuum, at 0 K, with the film strained to the substrate. Indices are on the axes of each space group's standard setting. Each crystal was relaxed beforehand in r²SCAN+rVV10 in VASP. The learned potential PET-MAD ranked its faces and endings, and with D3 chose the arrangement, and but for magnetic metals and some other magnets set the film's thinning and inner displacements and each slab's far face, which DFT holds as they are. r²SCAN+rVV10 in our DFT code (PAW, 480 eV, dipole correction) relaxed up to 6 Å on each side of the interface, and the same atoms of each slab alone, for up to three pairs of endings. The values are those of the pair with the highest work of separation less the cost of its two cuts, which is the potential's less what the bare slabs gain in DFT. Band edges are those of the unstrained bulk crystals in HSE06, plus any spin–orbit shift from r²SCAN in VASP, lined up by the atoms' potentials in each slab's middle, and followed to the interface along any field there.", "check_against_measurements": {"summary": "The barriers were compared with published measurements on 249 pairs, whatever face was measured and with a pair's two barriers related by its measured gap, and were 0.45 eV off for electrons and 0.53 for holes (root mean square), with the largest misses on wide gaps. Their differences between two substrates under one metal beat predicting none, though for electrons only narrowly without the gaps of over 5 eV, but those between two metals on one substrate didn't: they were 0.44 eV off against 0.38, though 70% of those measured at 0.2 eV or more had the right sign. The works were compared with those of 62 pairs, mostly from liquid drops on ceramics or glass and then raised by 28% (the median by which the solid metals' calculated surface energies exceed their liquids' measured surface tensions), and were 0.76 J/m² too high on average, most of all on nitrides, SiC and diamond, and their differences were worse than predicting none (1.04 against 0.54 J/m²). The dipole is unchecked. Where two metals' barriers were calculated to differ by 0.65 eV or more, the measured difference was typically a third of that, so a ranking of metals is the calculation's, and may not hold in real contacts. The 25 electron barriers that were calculated at 0.6 eV or less, with 1.5 eV or more for holes, were 0.5 eV too low on average. About a fifth of the library was added after this comparison: most of its magnets, ordered alloys and semimetals, every crystal of over 24 atoms, and those with Pr, Nd or a noble gas. Eleven electron barriers with those metals, seven of them Cr's, were then 0.77 eV off, or 0.43 without Cr on BN, which was 2.2 eV too low. Three more were stopped unfinished.", "properties": {"electron barrier": {"bar": "missed, with an error in a change of substrate of 0.63 eV, against a bar of 0.40 and 1.31 for predicting no change", "least_change_taken_as_resolved": "0.65 eV"}, "hole barrier": {"bar": "missed, with an error in a change of substrate of 0.80 eV, against a bar of 0.40 and 1.71 for predicting no change", "least_change_taken_as_resolved": "0.8 eV"}}, "failed": {"a barrier's change between two metals on one substrate": "an error of 0.44 eV, against a bar of 0.40 and 0.38 for predicting no change", "work of separation": "an error in a change of 1.04 J/m², against a bar of 0.45 and 0.54 for predicting no change"}}, "known_limit": "Against measurements of liquid metals on crystals with a gap, this method's works of separation did worse than predicting no change. They are those of ideal, clean faces, and can be many times the measured ones, above all on diamond, SiC and nitrides.", "warnings": ["The 4f electrons of Pr are held in the core, as for a trivalent atom, by pslibrary's PAW files with an added f projector that was set by agreement with VASP.", "Nothing tests how far the two crystals would react in time, or whether this interface could be grown. Other faces, endings or oxygen contents can give very different values."], "caution": "Some of these results are doubtful; see the notes after them.", "substrate": {"formula": "HfO2", "space_group": "P4_2/nmc", "lattice_lengths_A": [3.564, 3.564, 5.152], "face": "(001)", "cells_in_the_ending": 1, "outer_planes_before_relaxing": "O, Hf at 1.0 Å, O at 2.1 Å, O at 2.6 Å", "on_the_relaxed_bare_face": "each element's outermost atom lies at a depth of 0.0 Å for O and 0.9 Å for Hf", "hse06_gap_eV": 6.3, "r2scan_rvv10_gap_without_spin_orbit_coupling_eV": 5.16, "spin_orbit_coupling_included": true, "bare_ionisation_energy_eV": 9.07, "bare_electron_affinity_eV": 2.77}, "film": {"formula": "PrCd", "space_group": "Pm-3m", "lattice_lengths_A": [3.85, 3.85, 3.85], "face": "(100)", "cells_in_the_ending": 1, "outer_planes_before_relaxing": "Pr, Cd at 1.9 Å", "on_the_relaxed_bare_face": "each element's outermost atom lies at a depth of 0.0 Å for Pr and 1.7 Å for Cd", "note": "The lattice lengths are the unstrained crystal's, and the bare levels the strained film's.", "bare_work_function_eV": 2.75}, "fit": "4 cells of PrCd(100) on 5 of HfO₂(001), with [001] along [120], in 63.5 Å² and 129 atoms; the film is strained by +3.5% and +3.5% in the plane and −7.5% along its normal", "values": {"electron_barrier_eV": 1.29, "hole_barrier_eV": 5.01, "work_of_separation_J_per_m2": 1.67, "shortest_distance_across_A": 2.32, "interface_dipole_eV": -1.31}, "standard_errors": {}, "definitions": {"electron_barrier_eV": "The substrate's conduction edge less the Fermi level.", "hole_barrier_eV": "The Fermi level less the substrate's valence edge.", "work_of_separation_J_per_m2": "The energy to part the interface into two relaxed slabs, with the film still strained.", "shortest_distance_across_A": "The shortest distance between an atom of the substrate and one of the film.", "interface_dipole_eV": "How far joining raises the film's levels against the substrate's, from where a common vacuum level puts them."}, "search": ["the learned potential PET-MAD, with D3's dispersion, relaxed 32 placings of 2 pairs of endings, and has a work of separation of 1.77 J/m² for this one", "HfO₂ ends, before relaxing and in one cell of its face, in O, Hf at 1.0 Å, O at 2.1 Å, O at 2.6 Å", "PrCd ends, before relaxing and in one cell of its face, in Pr, Cd at 1.9 Å", "the potential has no spin, and was given La in place of Pr"], "other_endings": ["in the same DFT with PrCd ending in Cd, Pr at 1.9 Å, which ranks 0.82 J/m² behind: electron barrier 1.58 eV, hole barrier 4.73 eV, dipole −0.32 eV and work of separation 0.86 J/m², with a bare work function of 4.02 eV for PrCd and Pr–O nearest across (its joined cell's furthest atom, of Pr, moved 1.45 Å; less sure, for a rearranged joined cell and a slab that may have changed form)"], "bonding": "shortest distance across 2.32 Å (Pr–O, the film's atom first); contacts within 1.17 times their covalent radii and 0.7 Å of both atoms' shortest: Pr–O 12.6 per nm² at 2.32–2.56 Å", "structure": {"cell_A": [[3.564, 7.128, 0.0], [-7.128, 3.564, 0.0], [0.0, 0.0, 43.2]], "symbols": "O Hf O O Hf O O Hf O O Hf O O Hf O O Hf O O Hf O O Hf O O Hf O O Hf O O Hf O O Hf O O Hf O O Hf O O Hf O O Hf O O Hf O O Hf O O Hf O O Hf O O Hf O O Hf O O Hf O O Hf O O Hf O O Hf O O Hf O O Hf O O Hf O O Hf O O Hf O O Hf O O Hf O O Hf O O Hf O Cd Pr Cd Pr Cd Pr Cd Pr Cd Pr Cd Pr Cd Pr Cd Pr Cd Pr Cd Pr Cd Pr Cd Pr", "substrate_atoms": 105, "positions_from_the_learned_potential_A": [[-1.81, 3.57, 7.15], [-1.8, 5.35, 8.1], [-3.59, 5.36, 9.03], [-1.8, 3.57, 9.76], [-3.59, 3.56, 10.73], [-3.57, 5.35, 11.73], [-1.78, 3.56, 12.33], [-1.78, 5.35, 13.34], [-3.56, 5.35, 14.38], [-1.78, 3.56, 14.88], [-3.56, 3.56, 15.92], [-3.56, 5.35, 16.96], [-1.78, 3.56, 17.46], [-1.78, 5.35, 18.5], [-3.56, 5.37, 19.57], [-1.77, 3.58, 20.12], [-3.58, 3.56, 21.05], [-3.3, 5.32, 22.12], [-1.44, 3.52, 22.86], [-1.64, 5.3, 23.72], [-3.45, 5.14, 24.69], [-1.81, 7.14, 7.15], [-1.8, 8.92, 8.1], [-3.59, 8.92, 9.03], [-1.8, 7.14, 9.76], [-3.59, 7.13, 10.73], [-3.57, 8.91, 11.73], [-1.78, 7.13, 12.33], [-1.78, 8.91, 13.34], [-3.56, 8.91, 14.38], [-1.78, 7.13, 14.88], [-3.56, 7.13, 15.92], [-3.56, 8.91, 16.96], [-1.78, 7.13, 17.46], [-1.78, 8.91, 18.5], [-3.56, 8.93, 19.56], [-1.76, 7.15, 20.11], [-3.56, 7.12, 21.08], [-3.35, 8.94, 22.09], [-1.53, 7.09, 22.79], [-1.68, 8.92, 23.57], [-3.34, 9.12, 24.7], [-5.37, 3.57, 7.15], [-5.37, 5.35, 8.1], [-0.02, 1.79, 9.03], [-5.37, 3.57, 9.76], [3.54, 7.13, 10.73], [-0.0, 1.78, 11.73], [-5.34, 3.56, 12.33], [-5.35, 5.35, 13.34], [0.0, 1.78, 14.38], [-5.35, 3.56, 14.88], [0.0, 0.0, 15.92], [0.0, 1.78, 16.96], [-5.35, 3.56, 17.46], [-5.35, 5.35, 18.5], [-0.0, 1.81, 19.57], [-5.33, 3.59, 20.06], [0.01, 0.04, 21.03], [0.35, 1.81, 22.1], [-5.09, 3.57, 22.71], [-5.22, 5.34, 23.63], [0.19, 1.79, 24.78], [1.76, 3.57, 7.15], [1.76, 5.35, 8.1], [-0.02, 5.36, 9.03], [1.76, 3.57, 9.76], [-0.02, 3.56, 10.73], [-0.0, 5.35, 11.73], [-5.34, 7.13, 12.33], [1.78, 5.35, 13.34], [-0.0, 5.35, 14.38], [1.78, 3.56, 14.88], [0.0, 3.56, 15.92], [-0.0, 5.35, 16.96], [1.78, 3.56, 17.46], [1.78, 5.35, 18.5], [-0.0, 5.37, 19.58], [-5.33, 7.15, 20.14], [-0.01, 3.58, 21.09], [0.28, 5.36, 22.14], [-4.97, 7.16, 22.92], [1.95, 5.47, 23.66], [0.21, 5.18, 24.74], [1.76, 7.14, 7.15], [-1.8, 1.79, 8.1], [-0.02, 8.92, 9.03], [1.76, 7.14, 9.76], [-0.02, 7.13, 10.73], [-0.0, 8.91, 11.73], [1.78, 7.13, 12.33], [-1.78, 1.78, 13.34], [-3.56, 1.78, 14.38], [1.78, 7.13, 14.88], [0.0, 7.13, 15.92], [-3.56, 1.78, 16.96], [1.78, 7.13, 17.46], [-1.78, 1.78, 18.5], [-3.56, 1.8, 19.58], [1.8, 7.15, 20.07], [0.02, 7.13, 21.07], [-3.36, 1.79, 22.14], [2.06, 7.22, 22.7], [-1.74, 1.74, 23.8], [-3.56, 1.81, 24.73], [-1.66, 1.89, 36.05], [-0.77, 8.12, 34.3], [-1.66, 1.9, 32.4], [-0.81, 8.11, 30.62], [-1.78, 2.04, 28.55], [0.05, 7.3, 26.46], [0.13, 5.45, 36.05], [-2.55, 4.56, 34.3], [0.12, 5.46, 32.4], [-2.49, 4.55, 30.55], [0.12, 5.45, 29.02], [-3.17, 4.82, 26.96], [-5.22, 3.67, 36.05], [2.8, 6.34, 34.3], [-5.22, 3.68, 32.4], [2.71, 6.45, 30.56], [-5.18, 3.33, 28.83], [3.38, 6.95, 26.57], [-3.44, 7.23, 36.05], [1.01, 2.78, 34.3], [-3.44, 7.24, 32.4], [1.2, 2.64, 30.32], [-3.35, 7.63, 28.52], [0.41, 3.55, 26.54]], "relaxed_positions_A": [[-1.81, 3.57, 7.15], [-1.8, 5.35, 8.1], [-3.59, 5.36, 9.03], [-1.8, 3.57, 9.76], [-3.59, 3.56, 10.73], [-3.57, 5.35, 11.73], [-1.78, 3.56, 12.33], [-1.78, 5.35, 13.34], [-3.56, 5.35, 14.38], [-1.78, 3.56, 14.88], [-3.56, 3.56, 15.92], [-3.56, 5.35, 16.96], [-1.78, 3.56, 17.46], [-1.78, 5.35, 18.5], [-3.56, 5.4, 19.51], [-1.79, 3.56, 20.03], [-3.57, 3.47, 21.07], [-3.45, 5.25, 22.07], [-1.63, 3.39, 22.62], [-1.73, 5.11, 23.65], [-3.48, 5.35, 24.63], [-1.81, 7.14, 7.15], [-1.8, 8.92, 8.1], [-3.59, 8.92, 9.03], [-1.8, 7.14, 9.76], [-3.59, 7.13, 10.73], [-3.57, 8.91, 11.73], [-1.78, 7.13, 12.33], [-1.78, 8.91, 13.34], [-3.56, 8.91, 14.38], [-1.78, 7.13, 14.88], [-3.56, 7.13, 15.92], [-3.56, 8.91, 16.96], [-1.78, 7.13, 17.46], [-1.78, 8.91, 18.5], [-3.56, 8.94, 19.5], [-1.78, 7.14, 20.16], [-3.58, 7.07, 21.15], [-3.48, 8.92, 22.07], [-1.73, 7.04, 22.9], [-1.87, 8.92, 23.61], [-3.57, 8.86, 24.7], [-5.37, 3.57, 7.15], [-5.37, 5.35, 8.1], [-0.02, 1.79, 9.03], [-5.37, 3.57, 9.76], [3.54, 7.13, 10.73], [-0.0, 1.78, 11.73], [-5.34, 3.56, 12.33], [-5.35, 5.35, 13.34], [0.0, 1.78, 14.38], [-5.35, 3.56, 14.88], [0.0, 0.0, 15.92], [0.0, 1.78, 16.96], [-5.35, 3.56, 17.46], [-5.35, 5.35, 18.5], [-0.01, 1.8, 19.51], [-5.31, 3.57, 20.02], [0.01, 0.03, 21.05], [0.38, 1.79, 21.98], [-5.24, 3.51, 22.62], [-5.28, 5.26, 23.62], [0.04, 1.74, 24.61], [1.76, 3.57, 7.15], [1.76, 5.35, 8.1], [-0.02, 5.36, 9.03], [1.76, 3.57, 9.76], [-0.02, 3.56, 10.73], [-0.0, 5.35, 11.73], [-5.34, 7.13, 12.33], [1.78, 5.35, 13.34], [0.0, 5.35, 14.38], [1.78, 3.56, 14.88], [0.0, 3.56, 15.92], [0.0, 5.35, 16.96], [1.78, 3.56, 17.46], [1.78, 5.35, 18.5], [-0.01, 5.36, 19.53], [-5.33, 7.16, 20.12], [-0.02, 3.54, 21.07], [0.12, 5.33, 22.13], [-5.13, 7.15, 22.92], [1.82, 5.5, 23.63], [0.07, 5.26, 24.76], [1.76, 7.14, 7.15], [-1.8, 1.79, 8.1], [-0.02, 8.92, 9.03], [1.76, 7.14, 9.76], [-0.02, 7.13, 10.73], [-0.0, 8.91, 11.73], [1.78, 7.13, 12.33], [-1.78, 1.78, 13.34], [-3.56, 1.78, 14.38], [1.78, 7.13, 14.88], [0.0, 7.13, 15.92], [-3.56, 1.78, 16.96], [1.78, 7.13, 17.46], [-1.78, 1.78, 18.5], [-3.56, 1.76, 19.55], [1.78, 7.14, 20.05], [0.03, 7.11, 21.11], [-3.57, 1.73, 22.18], [1.94, 7.24, 22.62], [-1.92, 1.75, 23.94], [-3.78, 1.8, 24.85], [-1.9, 1.63, 35.89], [-1.01, 7.86, 34.15], [-1.9, 1.64, 32.24], [-1.04, 7.92, 30.36], [-1.85, 1.75, 28.59], [-0.1, 7.16, 26.45], [-0.11, 5.19, 35.89], [-2.79, 4.3, 34.15], [-0.12, 5.2, 32.24], [-2.76, 4.35, 30.43], [-0.2, 5.15, 28.93], [-3.47, 3.82, 26.39], [-5.46, 3.41, 35.89], [2.56, 6.08, 34.15], [-5.46, 3.42, 32.24], [2.47, 6.08, 30.3], [-5.42, 3.36, 28.87], [3.44, 6.96, 26.32], [-3.68, 6.97, 35.89], [0.77, 2.52, 34.15], [-3.68, 6.98, 32.24], [0.85, 2.44, 30.34], [-3.68, 7.01, 28.44], [0.13, 3.4, 26.36]], "largest_force_eV_per_A": 0.046}, "notes_on_the_results": {"warnings": ["The joined cell has rearranged, moving an atom of Pr in PrCd by 1.4 Å, and another search could end elsewhere."]}, "run_times": ["structure search with the learned potential PET-MAD and D3 (129 atoms): 503 s on 16 vCPUs (AMD EPYC).", "r²SCAN+rVV10 potentials and edges of a bulk crystal in our DFT code (6 atoms): 4 s on 16 vCPUs (AMD EPYC).", "HSE06 band edges of a bulk crystal in our DFT code (6 atoms): 7 s on 16 vCPUs (AMD EPYC).", "r²SCAN+rVV10 relaxation of a slab in our DFT code, 4 runs (105 to 129 atoms): 68 to 1,040 s each on 16 vCPUs (AMD EPYC, Intel Xeon).", "r²SCAN+rVV10 single point of a slab in our DFT code, 3 runs (105 to 129 atoms): 135 to 273 s each on 16 vCPUs (AMD EPYC).", "r²SCAN+rVV10 relaxation of a slab in our DFT code, 2 runs (24 atoms): 34 to 97 s each on 16 vCPUs (AMD EPYC, Intel Xeon).", "r²SCAN+rVV10 single point of a slab in our DFT code, 2 runs (24 atoms): 52 to 126 s each on 16 vCPUs (AMD EPYC, Intel Xeon)."]}